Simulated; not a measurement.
{"property": "nucleation of a metal on a surface: a small cluster", "metal": "Fe", "atoms": 3, "substrate": "4H-SiC(0001), with one H on each top Si atom", "series": ["Fe clusters on 4H-SiC(0001), with one H on each top Si atom, by the number of atoms", "Clusters of 3 atoms on 4H-SiC(0001), with one H on each top Si atom, by the metal", "Clusters of 3 Fe atoms, by the substrate"], "slab": "The slab was cut from the bulk crystal, with 4 bilayers and an H-capped back. The lowest bilayer and its H are held. Its cell has 120 atoms. It ends on a hexagonally stacked bilayer, which is one of this polytype's two sorts of terrace.", "method": "Plane-wave PAW DFT, with a dipole correction, a 2×2 k-mesh and 0.03 eV of Gaussian smearing, from which the energies are extrapolated to none. r²SCAN+rVV10 (cutoff 510 eV) chose the structures. PBEsol (510 eV) and rev-vdW-DF2 (510 eV) relaxed those again wherever they give a value, with no wider search. All are on r²SCAN+rVV10's lattice. In the DFT code each final energy had a search for lower electronic states with collinear spins, which doesn't try every magnetic order. There is no spin–orbit, zero-point or thermal term, and no vibrations were calculated. The free atom is in each method's lowest state, which needn't be the real atom's.", "search": "The learned potentials PET-MAD-S v1.6.0 and PET-OMat-S v1.0.0 (with D3) and a third one relaxed 530 random, grown and altered starts, and any that split or came within 4.3 Å of its periodic image was dropped. r²SCAN+rVV10 at 450 eV on a 1×1 k-mesh shifted off Γ began to relax 8 of their low structures, and went on with 3, of which 1 had the full settings. A potential also chose some of the relaxations' steps, but every structure here ends on DFT's own forces (at most 0.06 eV/Å, or 0.08 in the other relaxed methods).", "definitions": "On the learned potentials most of this metal's clusters break bonds of this surface, so flat and heaped ones aren't compared. The energies are of the lowest structure that was met by relaxing clusters onto the surface, and include any reaction, so the binding against free atoms is only a lower bound. A positive binding is a gain.", "known_errors": "This method missed our own marks against measurements. In r²SCAN+rVV10, dimers' binding on metals had a median error of 47% (0.09 eV; always guessing the measured median gives 34%), too strong in 6 of 14, with the right sign in 10 of 11 changes over 0.1 eV. Lone atoms' binding, nearly all on metals, had a median error of 26% (0.53 eV; always guessing the measured median gives 15%), too strong in 21 of 26, with the right sign in 48 of 62 changes over 0.1 eV. Whether the flat cluster of six is the lower gave the observed wetting in 50 of 59 pairs, and wrongly said 'wets' in 9 and 'does not wet' in 0, while guessing that metals alone are wetted gets 50. No nitride, silica or passivated face was among these. A search of twice the effort from another seed, on 5 random pairs of this sort, ended over 0.1 eV lower for 3 of 10 structures and as much higher for 1 (by at most 0.6 eV, or 4% of that one's binding against free atoms).", "doubts": ["Some of these results are doubtful; see the notes after them."], "energies_eV": {"binding per atom, against lone adatoms": {"r²SCAN+rVV10": 0.79, "PBEsol": 0.63, "rev-vdW-DF2": 0.63}, "energy per atom over the bulk metal": {"r²SCAN+rVV10": 2.26, "PBEsol": 2.03, "rev-vdW-DF2": 2.33}, "binding per atom, against free atoms": {"r²SCAN+rVV10": 2.62, "PBEsol": 3.63, "rev-vdW-DF2": 2.7}}, "agreement_on_the_sign": {"binding per atom, against lone adatoms": "all 3 methods agree"}, "structures_in_r²SCAN+rVV10": {"surface_cell_ang": [[10.65, 0.0], [-5.33, 9.22]], "lowest": {"shape": "planar", "distances_between_neighbours_ang": [2.26, 2.26, 2.5], "each_atom's_nearest_in_the_slab_ang": ["H 1.70, H 1.71, C 2.46, Si 2.49, Si 2.51, Si 2.74", "H 1.74, H 1.76, Si 2.45", "H 1.74, Si 2.45"], "heights_over_the_clean_slab's_highest_atom_but_H_ang": [1.83, 2.51, 2.38], "slab_bonds_parted": {"H–Si": 2}, "largest_move_of_a_slab_atom_but_H_ang": 0.12, "bader_charge_e": 1.55, "atoms'_Hirshfeld_moments_muB": [2.8, 3.2, 3.5], "moment_of_the_cell_muB": 10.0, "highest_filled_and_lowest_empty_level_on_the_mesh_from_the_vacuum_eV": [-4.69, -3.75], "binding_within_the_cluster_lifted_off_and_frozen_eV": 4.23, "binding_of_that_frozen_cluster_to_the_slab_eV": 3.64, "distance_to_its_periodic_image_ang": 8.3, "atoms_from_its_middle_ang": ["Fe -0.10 -1.33 -0.41", "Fe 1.15 0.42 0.27", "Fe -1.05 0.91 0.14"], "nearest_slab_atoms_ang": ["H 0.94 -1.20 0.92", "H -1.78 -1.50 -0.70", "H 0.18 1.51 1.21", "H 0.85 -3.03 -0.75", "Si 0.99 0.11 -2.15", "Si -1.66 1.54 -2.15", "C 0.09 -1.49 -2.86", "Si -1.71 -1.50 -2.31", "Si 0.96 -3.04 -2.28", "H 0.95 3.10 -0.77", "H 3.60 1.55 -0.75", "H 3.64 -1.47 -0.75", "C 0.09 1.59 -2.91"]}}, "lone_adatom": {"binding_against_the_free_atom_eV": {"r²SCAN+rVV10": 1.83, "PBEsol": 2.99, "rev-vdW-DF2": 2.07}, "in_r²SCAN+rVV10": {"each_atom's_nearest_in_the_slab_ang": ["H 1.67, H 1.67, H 1.76, C 2.19, Si 2.23, Si 2.23, Si 2.45"], "heights_over_the_clean_slab's_highest_atom_but_H_ang": [1.46], "largest_move_of_a_slab_atom_but_H_ang": 0.1, "bader_charge_e": 0.24, "atoms'_Hirshfeld_moments_muB": [2.0], "moment_of_the_cell_muB": 2.0, "highest_filled_and_lowest_empty_level_on_the_mesh_from_the_vacuum_eV": [-4.55, -3.23]}}, "free_atom's_unpaired_electrons": {"r²SCAN+rVV10": 4.0, "PBEsol": 4.0, "rev-vdW-DF2": 4.0, "HSE06+D3(BJ)": 4.0}, "bulk_metal_cohesive_energy_eV": {"r²SCAN+rVV10": 4.88, "PBEsol": 5.66, "rev-vdW-DF2": 5.03}, "clean_slab_in_r²SCAN+rVV10": {"band_edges_from_the_vacuum_on_a_3x3_mesh_through_Gamma_eV": [-6.13, -3.29]}, "other_runs": "Those of the lone adatom, the clean slab and the other references are in this pair's record of two atoms, and each smaller cluster's in its own.", "notes_on_the_results": {"doubts": ["On the learned potentials, bonds of the slab parted under 97% of the clusters of four that were let down on it. Such structures are many, so a lower one may well have been missed, for the lone adatom too."]}, "run_times": ["relaxations with a learned potential, and not DFT, 2 runs (123 atoms): 12 to 26 s each on one shared H100.", "search for a cluster's structures on the learned potential PET-MAD-S v1.6.0 (123 atoms): 1,189 s on 8 vCPUs (Intel Xeon).", "search for a cluster's structures on the learned potential PET-OMat-S v1.0.0 (123 atoms): 917 s on 8 vCPUs (AMD EPYC).", "r²SCAN+rVV10 points of a first look at a cluster, in the DFT code, 4 runs (123 atoms): 10 to 13 s each on one H100.", "r²SCAN+rVV10 points of a first look at a cluster (first steps chosen on PET-MAD-S v1.6.0, corrected to them), in the DFT code (123 atoms): 21 s on one H100.", "r²SCAN+rVV10 points of a first look at a cluster (first steps chosen on PET-OMat-S v1.0.0, corrected to them), in the DFT code, 3 runs (123 atoms): 20 to 26 s each on one H100.", "r²SCAN+rVV10 points that relax a cluster, in the DFT code, 2 runs (123 atoms): 13 to 17 s each on one H100.", "r²SCAN+rVV10 points that relax a cluster (first steps chosen on PET-OMat-S v1.0.0, corrected to them), in the DFT code (123 atoms): 23 s on one H100.", "r²SCAN+rVV10 points that relax a cluster, with the search for lower states, in the DFT code (123 atoms): 27 s on one H100.", "PBEsol points that relax a cluster, with the search for lower states, in the DFT code, 2 runs (123 atoms): 47 to 49 s each on one H100.", "rev-vdW-DF2 points that relax a cluster, with the search for lower states, in the DFT code (123 atoms): 33 s on one H100.", "r²SCAN+rVV10 single points of a cluster lifted off its slab, with the search for lower states, in the DFT code (3 atoms): 15 s on one H100."]}